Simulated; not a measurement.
{"formula": "LiLa3GeS7", "space_group": "P6_3", "property": "band gap", "method": {"name": "HSE06, without phonons or spin–orbit coupling, but for the values that name the coupling", "program": "dft", "known_error": "In our tests on 150 semiconductors to which it gave 1 to 4 eV, HSE06 missed the measured gap by 0.3 eV on average, and was up to about 1 eV too narrow in ionic ones."}, "values": {"band_gap_eV": 2.85, "gap_type": "indirect", "valence_top_at": "Γ", "conduction_bottom_at": "K", "least_direct_gap_eV": 3.04, "least_direct_gap_at": "K", "band_gap_with_spin_orbit_eV": 2.83}, "measured": ["Measured: band gap 3.02 eV (hexagonal)."], "structure": {"cell": {"a": 10.391, "c": 5.853}, "sites": [["Li", "2a", 0, 0, 0], ["La", "6c", 0.1258, 0.3569, 0.259], ["Ge", "2b", "1/3", "2/3", 0.8426], ["S", "2b", "1/3", "2/3", 0.4703], ["S", "6c", 0.0853, 0.2423, 0.7408], ["S", "6c", 0.1086, 0.5872, 0.9906]], "relaxed_in": "r²SCAN", "starting_structure": "a guess, made by putting other elements into another crystal's structure, and relaxing or resizing it with learned potentials"}, "ground_state": {"method": "r²SCAN", "program": "dft", "energy_above_hull_meV_per_atom": 0, "band_gap_eV": 2.33, "magnetic_order": "none"}, "notes_on_the_results": {"notes": ["The gap with spin–orbit coupling is HSE06's, less the 0.02 eV that the coupling takes from the gap in r²SCAN on this structure."]}, "run_times": {"this_property": ["HSE06 single point with band energies (24 atoms, 36 k-points, bands at 4 k-points): 91 s on 32 vCPUs (Intel Xeon).", "r²SCAN+SOC single point with band energies (24 atoms, 36 k-points, with a search for the band edges over many further k-points): 3.9 min on 16 vCPUs (Intel Xeon).", "Together these used 1.9 vCPU-hours.", "Of these, the runs added for a study of the band edges with spin–orbit coupling (methods run: r²SCAN+SOC) used 63 vCPU-minutes.", "A calculation may also rest on runs that weren't added for it."]}}